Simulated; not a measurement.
{"formula": "Ba5RhBi2", "space_group": "Pbam", "property": "plasma frequency and Fermi velocity", "method": {"name": "r²SCAN+rVV10", "program": "The DFT code and BoltzTraP2 26.3.1", "known_error": "In our tests on 28 metals, its plasma frequencies missed the measured ones by 13% in the median and were mostly too high, most of all in the magnets Fe and FeSn, at 1.7 and 2.6 times the measured."}, "notes": ["BoltzTraP2 interpolated the bands from 168 irreducible k-points. The sums over the Fermi surface are at 300 K, without spin–orbit coupling. The plasma frequency is Drude's, unscreened. All electrons are taken to have one mean free path λ, which isn't calculated. Correlations that make electrons heavier are left out."], "values": {"plasma_frequency_eV": 1.42, "rms_fermi_velocity_1e5_m_per_s": 3.99, "resistivity_times_mean_free_path_1e-16_ohm_m2": 99.5, "lowest_plasma_frequency_eV": 0.35, "highest_plasma_frequency_eV": 2.04, "resistivity_times_mean_free_path_along_best_axis_1e-16_ohm_m2": 47.4, "resistivity_times_mean_free_path_along_worst_axis_1e-16_ohm_m2": null}, "structure": {"cell": {"a": 8.962, "b": 13.788, "c": 5.127}, "sites": [["Ba", "2a", 0, 0, 0], ["Ba", "4g", 0.1349, 0.3047, 0], ["Ba", "4h", 0.185, 0.5725, 0.5], ["Rh", "2c", 0, 0.5, 0], ["Bi", "4h", 0.0748, 0.8295, 0.5]], "relaxed_in": "r²SCAN+rVV10", "starting_structure": "a guess, made by putting other elements into another crystal's structure, and relaxing or resizing it with learned potentials"}, "ground_state": {"method": "r²SCAN+rVV10", "program": "dft", "energy_above_hull_meV_per_atom": 0, "magnetic_order": "none"}, "notes_on_the_results": {"notes": ["The plasma frequency is 2.04 eV along c, 1.32 along a and 0.35 along b, with a root mean square of 1.42. On their own k-mesh, these sums have 0.19 states per eV and atom at the Fermi level.", "The resistivity times λ is 47.4 × 10⁻¹⁶ Ω m² along c, 120 along a and 1400 along b, with a harmonic mean of 99.5. A product of over 999 isn't given as a value, since it is only rough, and the k-mesh's noise can make it far too low."]}, "run_times": {"this_property": ["r²SCAN+rVV10 single point with band energies, 5 runs (16 atoms, 72 k-points): from 15 s (bands at 32 k-points) to 64 s (bands at 320 k-points) on 16 vCPUs (AMD EPYC), summing to 3.2 min.", "BoltzTraP2, band interpolation and Boltzmann transport, 3 runs (16 atoms): from 3 s (5 bands, 32 irreducible k-points) to 3 s (6 bands, 168 irreducible k-points) on 4 vCPUs (AMD EPYC), summing to 9 s.", "Together these used 51 vCPU-minutes."]}}